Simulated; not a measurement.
{"material": "P-4m2 AlInP₂(100) [zincblende (110)] on F-43m ZnSe(110)", "family": "junctions of semiconductors and insulators", "design": {"substrate": "ZnSe", "film": "AlInP2", "fit": 1}, "method": "One abrupt interface between two stoichiometric slabs in vacuum, at 0 K, with the film strained to the substrate. Indices are on the axes of each space group's standard setting. Each crystal was relaxed beforehand in r²SCAN+rVV10 in VASP. The learned potential PET-MAD ranked its faces and endings, and with D3 chose the arrangement, and but for magnetic metals and some other magnets set the film's thinning and inner displacements and each slab's far face, which DFT holds as they are. r²SCAN+rVV10 in our DFT code (PAW, 480 eV, dipole correction) relaxed up to 6 Å on each side of the interface, and the same atoms of each slab alone, for up to three pairs of endings. The values are those of the pair with the highest work of separation less the cost of its two cuts, which is the potential's less what the bare slabs gain in DFT. Band edges are those of the unstrained bulk crystals in HSE06, plus any spin–orbit shift from r²SCAN in VASP, lined up by the atoms' potentials in each slab's middle, and followed to the interface along any field there.", "check_against_measurements": {"summary": "The valence offsets were compared with published measurements on 103 pairs, whatever face was measured, and the conduction offsets on 40, many of them derived from measured gaps. They were 0.91 and 0.93 eV off (root mean square). Half of the valence offsets were within 0.38 eV, but 19 missed by over 1 eV, and the worst by 3.9 eV. Sorted afterwards, those with a face that is said to be made neutral by a partly filled plane, or with a warning of a field, did no better than predicting no change, and those with a gap of over 6 eV were about 1.2 eV off. The work and the dipole are unchecked. About a fifth of the library was added after this comparison: most of its magnets, ordered alloys and semimetals, every crystal of over 24 atoms, and those with Pr, Nd or a noble gas.", "properties": {"valence offset": {"bar": "missed, with a mean error in a change of 0.92 eV, against a bar of 0.35 and 1.76 for predicting no change", "least_change_taken_as_resolved": "0.95 eV"}, "conduction offset": {"bar": "missed, with a mean error in a change of 0.70 eV, against a bar of 0.35 and 1.42 for predicting no change", "least_change_taken_as_resolved": "0.95 eV"}}}, "known_limit": "Our DFT code often warns that a k-mesh, which is shifted off Γ, lacks the crystal's symmetry. For 107 bulk crystals with that warning, the HSE06 gaps were within 0.1 eV of VASP's. Its effect on the slabs is untested.", "warnings": ["Under this face, AlInP₂'s ordered cell has planes with unlike shares of In and Al, where a random alloy's are alike. So its bare levels and the values belong to this ordering and ending, and needn't be the alloy's.", "AlInP₂ is a small ordered cell, which stands for a crystal whose mixed atoms are usually disordered. Its gap and band edges may differ from a random one's by a few tenths of an eV.", "Nothing tests how far the two crystals would react in time, or whether this interface could be grown. Other faces, endings or oxygen contents can give very different values."], "substrate": {"formula": "ZnSe", "space_group": "F-43m", "lattice_lengths_A": [5.645, 5.645, 5.645], "face": "(110)", "cells_in_the_ending": 1, "outer_planes_before_relaxing": "ZnSe, ZnSe at 2.0 Å", "on_the_relaxed_bare_face": "each element's outermost atom lies at a depth of 0.0 Å for Se and 0.6 Å for Zn", "hse06_gap_eV": 2.34, "r2scan_rvv10_gap_without_spin_orbit_coupling_eV": 1.87, "spin_orbit_coupling_included": true, "bare_ionisation_energy_eV": 6.18, "bare_electron_affinity_eV": 3.84}, "film": {"formula": "AlInP2", "space_group": "P-4m2", "lattice_lengths_A": [4.0, 4.0, 5.688], "face": "(100)", "cells_in_the_ending": 1, "outer_planes_before_relaxing": "AlP, InP at 2.0 Å", "on_the_relaxed_bare_face": "each element's outermost atom lies at a depth of 0.0 Å for P, 0.7 Å for Al and 2.1 Å for In", "note": "The lattice lengths are the unstrained crystal's, and the bare levels the strained film's.", "hse06_gap_eV": 2.19, "r2scan_rvv10_gap_without_spin_orbit_coupling_eV": 1.84, "spin_orbit_coupling_included": true, "bare_ionisation_energy_eV": 5.93, "bare_electron_affinity_eV": 3.74}, "fit": "1 cell of AlInP₂(100) on 1 of ZnSe(110), with [010] along [1-10], in 22.5 Å² and 40 atoms; the film is strained by −0.2% and −0.8% in the plane and +0.5% along its normal", "values": {"valence_offset_eV": 0.39, "conduction_offset_eV": 0.23, "work_of_separation_J_per_m2": 1.66, "shortest_distance_across_A": 2.31, "interface_dipole_eV": 0.13, "alignment": "staggered (type II), with the lower conduction edge in ZnSe and the higher valence edge in AlInP₂"}, "standard_errors": {}, "definitions": {"valence_offset_eV": "The film's valence edge less the substrate's.", "conduction_offset_eV": "The film's conduction edge less the substrate's.", "work_of_separation_J_per_m2": "The energy to part the interface into two relaxed slabs, with the film still strained.", "shortest_distance_across_A": "The shortest distance between an atom of the substrate and one of the film.", "interface_dipole_eV": "How far joining raises the film's levels against the substrate's, from where a common vacuum level puts them."}, "search": ["the learned potential PET-MAD, with D3's dispersion, relaxed 32 placings of 2 pairs of endings, and has a work of separation of 1.68 J/m² for this one", "ZnSe ends, before relaxing and in one cell of its face, in ZnSe, ZnSe at 2.0 Å", "AlInP₂ ends, before relaxing and in one cell of its face, in AlP, InP at 2.0 Å", "AlInP₂'s indices are on its ordered cell's axes, and its (100) is the (110) face of its parent zincblende"], "other_endings": ["in the same DFT with AlInP₂ ending in InP, AlP at 2.0 Å, which ranks 0.22 J/m² behind: valence offset +0.28 eV, conduction offset +0.12 eV, dipole −0.14 eV and work of separation 1.43 J/m², with a bare ionisation energy of 5.76 eV for AlInP₂ and P–Zn nearest across (its joined cell's furthest atom, of Se, moved 0.11 Å)"], "bonding": "shortest distance across 2.31 Å (P–Zn, the film's atom first); contacts within 1.17 times their covalent radii and 0.7 Å of both atoms' shortest: P–Zn 4.4 per nm² at 2.31 Å, Al–Se 4.4 per nm² at 2.46 Å", "structure": {"cell_A": [[3.991, 0.0, 0.0], [0.0, 5.645, 0.0], [0.0, 0.0, 51.84]], "symbols": "Zn Se Zn Se Zn Se Zn Se Zn Se Zn Se Zn Se Zn Se Zn Se Zn Se In P Al P In P Al P In P Al P In P Al P In P Al P", "substrate_atoms": 20, "positions_from_the_learned_potential_A": [[1.99, 3.24, 7.43], [3.99, 4.36, 6.8], [0.0, 5.63, 8.87], [2.0, 1.41, 8.97], [2.0, 2.83, 10.97], [0.0, 4.25, 10.92], [0.0, 0.0, 12.94], [2.0, 1.41, 12.94], [2.0, 2.82, 14.93], [0.0, 4.23, 14.93], [0.0, 0.0, 16.93], [2.0, 1.41, 16.93], [2.0, 2.82, 18.93], [0.0, 4.23, 18.93], [3.99, 0.01, 20.9], [1.99, 1.41, 20.93], [1.99, 2.83, 22.91], [3.99, 4.24, 22.89], [3.98, 5.56, 24.96], [1.99, 1.39, 24.92], [3.97, 0.38, 44.46], [1.98, 1.72, 45.04], [1.98, 2.81, 42.94], [3.97, 4.1, 42.89], [3.97, 5.63, 40.84], [1.98, 1.54, 40.89], [1.97, 2.79, 38.87], [3.97, 4.07, 38.87], [3.97, 5.6, 36.86], [1.97, 1.51, 36.86], [1.97, 2.79, 34.85], [3.97, 4.07, 34.85], [3.97, 5.6, 32.84], [1.97, 1.51, 32.84], [1.98, 2.79, 30.84], [3.97, 4.08, 30.83], [3.98, 5.6, 28.8], [1.98, 1.51, 28.85], [1.99, 2.84, 26.9], [3.98, 4.11, 26.77]], "relaxed_positions_A": [[1.99, 3.24, 7.43], [3.99, 4.36, 6.8], [0.0, 5.63, 8.87], [2.0, 1.41, 8.97], [2.0, 2.83, 10.97], [0.0, 4.25, 10.92], [0.0, 0.0, 12.94], [2.0, 1.41, 12.94], [2.0, 2.82, 14.93], [0.0, 4.23, 14.93], [0.0, 0.0, 16.93], [2.0, 1.41, 16.93], [2.0, 2.82, 18.93], [0.0, 4.23, 18.93], [3.99, 0.01, 20.91], [1.99, 1.42, 20.92], [1.99, 2.84, 22.91], [3.99, 4.24, 22.89], [3.98, 5.55, 24.97], [1.99, 1.39, 24.91], [3.98, 0.39, 44.49], [1.98, 1.72, 45.07], [1.99, 2.81, 42.97], [3.98, 4.1, 42.91], [3.98, 5.63, 40.87], [1.98, 1.54, 40.92], [1.98, 2.79, 38.9], [3.98, 4.07, 38.9], [3.97, 5.61, 36.89], [1.98, 1.51, 36.89], [1.98, 2.79, 34.88], [3.98, 4.07, 34.88], [3.97, 5.61, 32.87], [1.98, 1.51, 32.87], [1.98, 2.79, 30.86], [3.98, 4.09, 30.84], [3.98, 5.6, 28.81], [1.98, 1.5, 28.86], [1.98, 2.83, 26.91], [3.98, 4.1, 26.77]], "largest_force_eV_per_A": 0.017}, "run_times": ["structure search with the learned potential PET-MAD and D3 (40 atoms): 121 s on 16 vCPUs (AMD EPYC).", "r²SCAN+rVV10 potentials and edges of a bulk crystal in our DFT code, 2 runs (2 to 4 atoms): 5 s each on 16 vCPUs (AMD EPYC, Intel Xeon).", "HSE06 band edges of a bulk crystal in our DFT code, 2 runs (2 to 4 atoms): 6 to 7 s each on 16 vCPUs (AMD EPYC).", "r²SCAN+rVV10 relaxation of a slab in our DFT code, 5 runs (20 to 40 atoms): 13 to 47 s each on 16 vCPUs (AMD EPYC).", "r²SCAN+rVV10 single point of a slab in our DFT code, 5 runs (20 to 40 atoms): 7 to 66 s each on 16 vCPUs (AMD EPYC, Intel Xeon)."]}